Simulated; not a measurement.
{"series": "added HCl (12 for each (1×1) cell), on bare (111) faces of the class: oxide", "what_changes": "the material, and with it the slab's cell and thickness", "about": "These values are gathered from the members' own records, and the series may have further members that aren't given here. A pair of members is compared in the methods that have both. The methods disagree on it if two put it in opposite orders, each by more than any stated margin, and it's otherwise too close to tell if one is within that margin. Signs are counted likewise. A percentage is null where the mean size is within the margin. Agreement between methods doesn't show that they're right.", "quantities": [{"quantity": "the mean energy of HCl(g) → HCl(surface, split or whole), in eV", "methods_and_checks": ["r²SCAN+rVV10, on the lowest structures that a search on learned potentials and DFT's relaxations found. A mean or a change counts from the starting surface. RPBE, rev-vdW-DF2 and HSE06 are single points on the r²SCAN+rVV10 structures and lattice, and of those only rev-vdW-DF2 has dispersion. The cell keeps the untreated lattice, so a modified layer can be strained. Energies have no zero-point, thermal or spin–orbit terms, and none is a barrier. These values haven't been checked against measurements."], "members": [{"member": "bare bixbyite In₂O₃(111), at 6.8 per nm²", "note": "Back bonds broken in the cell: 10. Added atoms that lie beneath a neighbour, other than H on N, O or a halogen: 1. Atoms other than H, N, O, S and halogens that lie over 1.2 Å from the starting places that they best match: 2 In (up to 5.8 Å; 2 lifted by over 1.5 Å, and at most 3.7). Still whole: 0 of the 12 HCl. New bonds among the surface's own atoms: 2 In–O.", "r²SCAN+rVV10": -1.66, "RPBE": -1.04, "rev-vdW-DF2": -1.45, "HSE06": -1.44}, {"member": "bare bixbyite Y₂O₃(111), at 6.2 per nm²", "note": "Back bonds broken in the cell: 12. Added atoms that lie beneath a neighbour, other than H on N, O or a halogen: 2. Atoms other than H, N, O, S and halogens that lie over 1.2 Å from the starting places that they best match: 1 Y (up to 3.0 Å; 1 lifted by over 1.5 Å, and at most 2.7). Still whole: 0 of the 12 HCl. New bonds among the surface's own atoms: 9 Y–O. Formed, and still on the surface: 2 H₂O (2 bonded to an atom of the surface).", "r²SCAN+rVV10": -2.22, "RPBE": -1.44, "rev-vdW-DF2": -1.97, "HSE06": -1.93}], "agreement": {"margin": 0.03, "all methods": {"on_each_member's_sign": {"agree": 2, "disagree": 0}, "on_each_pair's_order": {"agree": 1, "disagree": 0}}, "RPBE against r²SCAN+rVV10": {"on_each_member's_sign": {"agree": 2, "disagree": 0}, "on_each_pair's_order": {"agree": 1, "disagree": 0}, "mean_difference": 0.7, "mean_absolute_difference_as_percent_of_the_mean_size": 36.1, "mean_absolute_difference_in_changes_between_members_as_percent_of_their_mean_size": 28.6}, "rev-vdW-DF2 against r²SCAN+rVV10": {"on_each_member's_sign": {"agree": 2, "disagree": 0}, "on_each_pair's_order": {"agree": 1, "disagree": 0}, "mean_difference": 0.23, "mean_absolute_difference_as_percent_of_the_mean_size": 11.9, "mean_absolute_difference_in_changes_between_members_as_percent_of_their_mean_size": 7.1}, "HSE06 against r²SCAN+rVV10": {"on_each_member's_sign": {"agree": 2, "disagree": 0}, "on_each_pair's_order": {"agree": 1, "disagree": 0}, "mean_difference": 0.255, "mean_absolute_difference_as_percent_of_the_mean_size": 13.1, "mean_absolute_difference_in_changes_between_members_as_percent_of_their_mean_size": 12.5}}}, {"quantity": "the rise of the vacuum level over the slab's inside, in eV", "methods_and_checks": ["r²SCAN+rVV10, on the lowest structures that a search on learned potentials and DFT's relaxations found. A mean or a change counts from the starting surface. RPBE, rev-vdW-DF2 and HSE06 are single points on the r²SCAN+rVV10 structures and lattice, and of those only rev-vdW-DF2 has dispersion. The cell keeps the untreated lattice, so a modified layer can be strained. Energies have no zero-point, thermal or spin–orbit terms, and none is a barrier. These values haven't been checked against measurements. A rebuilt layer's shift of levels depends on the structure that its search ended in, which all the methods share. In 76 such layers a second search moved it by a mean 22% (0.24 eV) in r²SCAN+rVV10, and by up to 2 eV, with a change of sign. It moved 78 plain overlayers' shifts by a mean 4%, and seven of those by 0.05 to 0.5 eV."], "members": [{"member": "bare bixbyite In₂O₃(111), at 6.8 per nm²", "r²SCAN+rVV10": 1.59, "RPBE": 1.64, "rev-vdW-DF2": 1.45, "HSE06": 1.72}, {"member": "bare bixbyite Y₂O₃(111), at 6.2 per nm²", "r²SCAN+rVV10": 0.8, "RPBE": 0.86, "rev-vdW-DF2": 0.71, "HSE06": 0.82}], "agreement": {"margin": 0.03, "all methods": {"on_each_member's_sign": {"agree": 2, "disagree": 0}, "on_each_pair's_order": {"agree": 1, "disagree": 0}}, "RPBE against r²SCAN+rVV10": {"on_each_member's_sign": {"agree": 2, "disagree": 0}, "on_each_pair's_order": {"agree": 1, "disagree": 0}, "mean_difference": 0.055, "mean_absolute_difference_as_percent_of_the_mean_size": 4.6, "mean_absolute_difference_in_changes_between_members_as_percent_of_their_mean_size": 1.3}, "rev-vdW-DF2 against r²SCAN+rVV10": {"on_each_member's_sign": {"agree": 2, "disagree": 0}, "on_each_pair's_order": {"agree": 1, "disagree": 0}, "mean_difference": -0.115, "mean_absolute_difference_as_percent_of_the_mean_size": 9.6, "mean_absolute_difference_in_changes_between_members_as_percent_of_their_mean_size": 6.3}, "HSE06 against r²SCAN+rVV10": {"on_each_member's_sign": {"agree": 2, "disagree": 0}, "on_each_pair's_order": {"agree": 1, "disagree": 0}, "mean_difference": 0.075, "mean_absolute_difference_as_percent_of_the_mean_size": 6.3, "mean_absolute_difference_in_changes_between_members_as_percent_of_their_mean_size": 13.9}}}]}